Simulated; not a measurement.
{"solid": "TiBr4", "about": "A crystal that was tested as a rival to conductors in their atomic layer deposition. It may be unstable, or no solid at these temperatures. It was relaxed from 2 structures of databases, of which the lowest goes on, with no shaking. No other forms were searched, so this needn't be the lowest or the usual one.", "method": "Plane-wave PAW DFT, with no Hubbard U or spin–orbit coupling. rev-vdW-DF2 made the structures, and the other functionals are single points on those. Each energy had a search for lower electronic states, and is extrapolated to no smearing. optB88-vdW is close kin to rev-vdW-DF2, so their agreement shows little, and RPBE has no dispersion, which leaves layered and molecular crystals strained or unbound. Every functional's thermal terms come from rev-vdW-DF2's harmonic phonons (by phonopy), at a fixed volume, with no electronic, magnetic or configurational entropy. Melting, sublimation and other changes of phase are ignored.", "lab_check": "This sort of solid hasn't been checked against measurements here.", "formation_in_eV_an_atom": {"from": "solid Ti and Br₂ as an ideal gas at 1 bar", "static_energy": {"rev-vdW-DF2": -1.448, "r²SCAN+rVV10": -1.585, "optB88-vdW": -1.528, "RPBE": -1.248}, "agreement_on_that": "The methods agree on the sign, and range over 0.34 eV an atom, or 23% of their mean.", "enthalpy_at_298_K": {"rev-vdW-DF2": -1.431, "r²SCAN+rVV10": -1.567, "optB88-vdW": -1.511, "RPBE": -1.23}, "free_energy_at_200_°C": {"rev-vdW-DF2": -1.16, "r²SCAN+rVV10": -1.297, "optB88-vdW": -1.24, "RPBE": -0.96}, "free_energy_at_300_°C": {"rev-vdW-DF2": -1.105, "r²SCAN+rVV10": -1.242, "optB88-vdW": -1.185, "RPBE": -0.905}, "free_energy_at_400_°C": {"rev-vdW-DF2": -1.051, "r²SCAN+rVV10": -1.188, "optB88-vdW": -1.131, "RPBE": -0.851}}, "in_rev-vdW-DF2": {"space_group": "Pa-3 (205)", "volume_in_Å³_an_atom": 35.46, "shortest_distances_in_Å": {"Br–Ti": 2.329}, "structure": {"cell": {"a_Å": 11.235, "b_Å": 11.235, "c_Å": 11.235, "alpha": 90.0, "beta": 90.0, "gamma": 90.0}, "fractional_positions": "Ti 0.1290 0.1290 0.1290; Ti 0.3710 0.6290 0.1290; Ti 0.6290 0.3710 0.8710; Ti 0.1290 0.3710 0.6290; Ti 0.8710 0.8710 0.8710; Ti 0.3710 0.8710 0.6290; Ti 0.8710 0.6290 0.3710; Ti 0.6290 0.1290 0.3710; Br 0.7513 0.7513 0.7513; Br 0.0069 0.2485 0.0113; Br 0.2487 0.2487 0.2487; Br 0.2515 0.9887 0.5069; Br 0.2485 0.4887 0.5069; Br 0.2485 0.0113 0.0069; Br 0.7485 0.0113 0.4931; Br 0.4931 0.7485 0.0113; Br 0.4931 0.7515 0.5113; Br 0.7515 0.5113 0.4931; Br 0.2487 0.2513 0.7487; Br 0.9931 0.7485 0.4887; Br 0.5069 0.2485 0.4887; Br 0.2515 0.5113 0.0069; Br 0.0113 0.0069 0.2485; Br 0.7515 0.9887 0.9931; Br 0.9887 0.9931 0.7515; Br 0.5113 0.4931 0.7515; Br 0.2513 0.7513 0.7487; Br 0.7487 0.2513 0.7513; Br 0.9931 0.7515 0.9887; Br 0.5069 0.2515 0.9887; Br 0.4887 0.5069 0.2485; Br 0.7487 0.2487 0.2513; Br 0.7485 0.4887 0.9931; Br 0.4887 0.9931 0.7485; Br 0.5113 0.0069 0.2515; Br 0.0069 0.2515 0.5113; Br 0.2513 0.7487 0.2487; Br 0.7513 0.7487 0.2513; Br 0.0113 0.4931 0.7485; Br 0.9887 0.5069 0.2515"}, "other_forms": [{"space_group": "P2_1/c (14)", "higher_by_eV_an_atom": 0.0}], "phonons": {"atoms_in_the_supercell": 40, "highest_in_cm⁻¹_with_no_LO–TO_splitting": 382, "zero_point_energy_in_eV_an_atom": 0.024, "entropy_at_298_K_in_J/K_a_mole_of_formula_units": 244.3}}, "Kohn–Sham_gap_in_eV_on_the_k-mesh,_which_can_miss_the_band_edges_or_a_crossing": {"rev-vdW-DF2": 2.63, "r²SCAN+rVV10": 2.96, "optB88-vdW": 2.62, "RPBE": 2.7}, "run_times": ["rev-vdW-DF2 relaxation of a crystal, 2 runs (20 to 40 atoms): 14 to 15 s each on 16 vCPUs (AMD EPYC).", "rev-vdW-DF2 single point, with a search for lower electronic states, 2 runs (20 to 40 atoms): 14 to 20 s each on 16 vCPUs (AMD EPYC).", "r²SCAN+rVV10 single point, with a search for lower electronic states (40 atoms): 37 s on 16 vCPUs (AMD EPYC).", "optB88-vdW single point, with a search for lower electronic states (40 atoms): 19 s on 16 vCPUs (AMD EPYC).", "RPBE single point, with a search for lower electronic states (40 atoms): 12 s on 16 vCPUs (AMD EPYC).", "rev-vdW-DF2 forces for phonopy's finite displacements, in the DFT code (40 atoms): 69 s on 16 vCPUs (AMD EPYC)."]}